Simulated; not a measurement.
{"formula": "Na3Sr(BO3)2", "space_group": "P-3m1", "property": "Bader charges", "method": {"name": "r²SCAN, with Bader's analysis of the density", "program": "our DFT code", "known_error": "In our tests on over 100 crystals, our DFT code's and VASP's mean charges of an element differed by 0.01 e in the median, and by about 0.3 e at most, in perchlorates, where our DFT code's match a calculation with all the electrons."}, "notes": ["A Bader charge is not an oxidation state: in a salt it's usually smaller, and in an alloy it also counts how the atoms share the space.", "Our own script averages the atoms' charges, and gives any maximum of the density on a bond between two like atoms of a non-metal or metalloid to those atoms.", "Electrons between the atoms, as in an electride, count as an atom's unless the density has a maximum there.", "The remaining notes are on the crystal's structure and ground state.", "r²SCAN can give a metal moments that are too large, or that the real one lacks, and can choose the wrong order."], "caution": "The crystal's structure or ground state is in some doubt; see the notes after the results.", "values": {"mean_charges_e": {"Na": 0.89, "Sr": 1.65, "B": 2.4, "O": -1.52}, "mean_basin_volumes_Å3": {"Na": 9.4, "Sr": 17.7, "B": 1.7, "O": 19.3}}, "structure": {"cell": {"a": 5.394, "c": 6.571}, "sites": [["Na", "1a", 0, 0, 0], ["Na", "2d", "1/3", "2/3", 0.1756], ["Sr", "1b", 0, 0, 0.5], ["B", "2d", "1/3", "2/3", 0.7606], ["O", "6i", 0.1873, 0.8127, 0.7655]], "relaxed_in": "r²SCAN", "starting_structure": "a guess, made by putting other elements into a known structure and scaling its cell"}, "ground_state": {"method": "r²SCAN", "program": "our DFT code", "energy_above_hull_meV_per_atom": 112, "magnetic_order": "ferromagnetic", "kind_of_order_is_decided_in_this_method": false}, "notes_on_the_results": {"notes": ["The remaining notes are on the crystal's structure and ground state.", "The crystal's relaxation moved far from the starting structure.", "The magnetic order is undecided, since a rougher run with opposed spins, which are slight within the atomic spheres, ended near or below parallel spins and wasn't followed up.", "The ground state's Fermi level lies about 0.5 eV below a gap of about 2.8 eV, with 1 hole between them for every 12 atoms. The crystal's carriers and moments are those of holes in its anions' p bands. A functional without exact exchange spreads such holes too far, and so can a hybrid on the same symmetric structure. A real crystal would probably trap them, on single anions or in bonds between two, and not be a magnetic metal."]}, "run_times": {"this_property": ["Our DFT code, r²SCAN single point with Bader charges (12 atoms, 486 k-points, spin-polarised): 13 s on 16 vCPUs (Intel Xeon)."]}}